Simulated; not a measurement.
{"material": "Fm-3m Al(111) on C2/m MnPS₃(001)", "family": "metals on semiconductors and insulators", "design": {"substrate": "MnPS3", "film": "Al", "fit": 1}, "method": "One abrupt interface between two stoichiometric slabs in vacuum, at 0 K, with the film strained to the substrate. Indices are on the axes of each space group's standard setting. Each crystal was relaxed beforehand in r²SCAN+rVV10 in VASP. The learned potential PET-MAD ranked its faces and endings, and with D3 chose the arrangement, and but for magnetic metals and some other magnets set the film's thinning and inner displacements and each slab's far face, which DFT holds as they are. r²SCAN+rVV10 in our DFT code (PAW, 480 eV, dipole correction) relaxed up to 6 Å on each side of the interface, and the same atoms of each slab alone, for up to three pairs of endings. The values are those of the pair with the highest work of separation less the cost of its two cuts, which is the potential's less what the bare slabs gain in DFT. Band edges are those of the unstrained bulk crystals in HSE06, plus any spin–orbit shift from r²SCAN in VASP, lined up by the atoms' potentials in each slab's middle, and followed to the interface along any field there.", "check_against_measurements": {"summary": "The barriers were compared with published measurements on 249 pairs, whatever face was measured and with a pair's two barriers related by its measured gap, and were 0.45 eV off for electrons and 0.53 for holes (root mean square), with the largest misses on wide gaps. Their differences between two substrates under one metal beat predicting none, though for electrons only narrowly without the gaps of over 5 eV, but those between two metals on one substrate didn't: they were 0.44 eV off against 0.38, though 70% of those measured at 0.2 eV or more had the right sign. The works were compared with those of 62 pairs, mostly from liquid drops on ceramics or glass and then raised by 28% (the median by which the solid metals' calculated surface energies exceed their liquids' measured surface tensions), and were 0.76 J/m² too high on average, most of all on nitrides, SiC and diamond, and their differences were worse than predicting none (1.04 against 0.54 J/m²). The dipole is unchecked. Where two metals' barriers were calculated to differ by 0.65 eV or more, the measured difference was typically a third of that, so a ranking of metals is the calculation's, and may not hold in real contacts. The 25 electron barriers that were calculated at 0.6 eV or less, with 1.5 eV or more for holes, were 0.5 eV too low on average. About a fifth of the library was added after this comparison: most of its magnets, ordered alloys and semimetals, every crystal of over 24 atoms, and those with Pr, Nd or a noble gas. Eleven electron barriers with those metals, seven of them Cr's, were then 0.77 eV off, or 0.43 without Cr on BN, which was 2.2 eV too low. Three more were stopped unfinished.", "properties": {"electron barrier": {"bar": "missed, with an error in a change of substrate of 0.63 eV, against a bar of 0.40 and 1.31 for predicting no change", "least_change_taken_as_resolved": "0.65 eV"}, "hole barrier": {"bar": "missed, with an error in a change of substrate of 0.80 eV, against a bar of 0.40 and 1.71 for predicting no change", "least_change_taken_as_resolved": "0.8 eV"}}, "failed": {"a barrier's change between two metals on one substrate": "an error of 0.44 eV, against a bar of 0.40 and 0.38 for predicting no change", "work of separation": "an error in a change of 1.04 J/m², against a bar of 0.45 and 0.54 for predicting no change"}}, "known_limit": "Against measurements of liquid metals on crystals with a gap, this method's works of separation did worse than predicting no change. They are those of ideal, clean faces, and can be many times the measured ones, above all on diamond, SiC and nitrides.", "warnings": ["HSE06 can miss a magnet's gap by over 1 eV. It makes those of iron(III)'s and chromium(III)'s oxides too wide, and those of manganese(II)'s compounds too narrow.", "Nothing tests how far the two crystals would react in time, or whether this interface could be grown. Other faces, endings or oxygen contents can give very different values."], "substrate": {"formula": "MnPS3", "space_group": "C2/m", "lattice_lengths_A": [6.027, 10.438, 6.794], "face": "(001)", "cells_in_the_ending": 1, "outer_planes_before_relaxing": "S₃, P at 0.5 Å, Mn₂ at 1.6 Å, P at 2.7 Å", "on_the_relaxed_bare_face": "each element's outermost atom lies at a depth of 0.0 Å for S, 0.5 Å for P and 1.6 Å for Mn", "space_group_note": "The group is that without the spins. The cell was relaxed in a magnetic order of lower symmetry.", "hse06_gap_eV": 2.99, "r2scan_rvv10_gap_without_spin_orbit_coupling_eV": 1.91, "spin_orbit_coupling_included": false, "bare_ionisation_energy_eV": 6.69, "bare_electron_affinity_eV": 3.7}, "film": {"formula": "Al", "space_group": "Fm-3m", "lattice_lengths_A": [3.978, 3.978, 3.978], "face": "(111)", "cells_in_the_ending": 1, "outer_planes_before_relaxing": "Al, Al at 2.3 Å", "note": "The lattice lengths are the unstrained crystal's, and the bare levels the strained film's.", "bare_work_function_eV": 4.21}, "fit": "13 cells of Al(111) on 3 of MnPS₃(001), with [13-4] along [010], in 94.4 Å² and 168 atoms; the film is strained by +2.9% and +2.9% in the plane and −2.2% along its normal", "values": {"electron_barrier_eV": 0.57, "hole_barrier_eV": 2.42, "work_of_separation_J_per_m2": 0.28, "shortest_distance_across_A": 3.22, "interface_dipole_eV": -0.06}, "standard_errors": {}, "definitions": {"electron_barrier_eV": "The substrate's conduction edge less the Fermi level.", "hole_barrier_eV": "The Fermi level less the substrate's valence edge.", "work_of_separation_J_per_m2": "The energy to part the interface into two relaxed slabs, with the film still strained.", "shortest_distance_across_A": "The shortest distance between an atom of the substrate and one of the film.", "interface_dipole_eV": "How far joining raises the film's levels against the substrate's, from where a common vacuum level puts them."}, "search": ["the learned potential PET-MAD, with D3's dispersion, relaxed 32 placings, and has a work of separation of 0.40 J/m² for this one", "MnPS₃ ends, before relaxing and in one cell of its face, in S₃, P at 0.5 Å, Mn₂ at 1.6 Å, P at 2.7 Å", "the potential has no spin, and was given Mg in place of Mn", "in the search, magnetic MnPS₃ kept its bulk's structure throughout"], "other_endings": [], "bonding": "shortest distance across 3.22 Å (Al–S, the film's atom first); contacts within 1.17 times their covalent radii and 0.7 Å of both atoms' shortest: none", "magnetism": ["bulk MnPS₃ is antiferromagnetic, with 4.4 µB on Mn, which came lowest from 10 collinear starts in VASP's r²SCAN before it was relaxed, though another nearly ties with it; longer and non-collinear orders weren't tried, and the real crystal's may differ", "in our DFT code's spheres, which differ from VASP's, its magnetic atoms nearest the interface have 4.3 µB on Mn, against 4.3 µB on Mn at the bare face; inside the slab they have 4.3 µB on Mn", "MnPS₃'s cells are counted as magnetic ones, and its slab's moments needn't cancel", "with spins started as in the bulk, the joined cell has 0.0 µB, and its parts 0.0"], "moments_of_the_structures_atoms_bohr_magnetons": [0.0, -0.0, 0.0, 0.0, 4.33, -4.33, -0.0, 0.0, 0.0, -0.0, -0.0, 0.0, -0.0, -0.0, 4.33, -4.33, 0.0, 0.0, 0.0, -0.0, 0.0, 0.0, -0.0, 0.0, 4.3, -4.3, 0.0, -0.0, -0.0, 0.0, 0.0, -0.0, 0.0, 0.0, 4.33, -4.33, 0.0, -0.0, 0.0, -0.0, -0.0, 0.0, -0.0, -0.0, 4.33, -4.33, 0.0, -0.0, 0.0, -0.0, -0.0, 0.0, -0.0, -0.0, 4.3, -4.3, 0.0, 0.0, -0.0, 0.0, 0.0, -0.0, 0.0, 0.0, 4.33, -4.33, -0.0, -0.0, 0.0, -0.0, -0.0, 0.0, -0.0, 0.0, 4.33, -4.33, 0.0, -0.0, 0.0, -0.0, -0.0, 0.0, 0.0, 0.0, 4.3, -4.3, -0.0, -0.0, 0.0, -0.0, 0.0, -0.0, 0.0, 0.0, -0.0, 0.0, 0.0, 0.0, -0.0, 0.0, 0.0, -0.0, 0.0, 0.0, 0.0, 0.0, 0.0, 0.0, -0.0, 0.0, 0.0, 0.0, 0.0, 0.0, 0.0, -0.0, 0.0, 0.0, -0.0, 0.0, -0.0, 0.0, 0.0, -0.0, -0.0, -0.0, -0.0, 0.0, 0.0, 0.0, 0.0, 0.0, 0.0, 0.0, 0.0, -0.0, 0.0, -0.0, 0.0, 0.0, 0.0, 0.0, 0.0, 0.0, -0.0, -0.0, 0.0, 0.0, 0.0, 0.0, 0.0, 0.0, 0.0, 0.0, 0.0, 0.0, -0.0, -0.0, -0.0, 0.0, -0.0, -0.0, 0.0, 0.0, 0.0, 0.0, 0.0, 0.0], "structure": {"cell_A": [[0.0, 10.438, 0.0], [-9.041, 5.219, 0.0], [0.0, 0.0, 44.8]], "symbols": "S S S P Mn Mn P S S S S S S P Mn Mn P S S S S S S P Mn Mn P S S S S S S P Mn Mn P S S S S S S P Mn Mn P S S S S S S P Mn Mn P S S S S S S P Mn Mn P S S S S S S P Mn Mn P S S S S S S P Mn Mn P S S S Al Al Al Al Al Al Al Al Al Al Al Al Al Al Al Al Al Al Al Al Al Al Al Al Al Al Al Al Al Al Al Al Al Al Al Al Al Al Al Al Al Al Al Al Al Al Al Al Al Al Al Al Al Al Al Al Al Al Al Al Al Al Al Al Al Al Al Al Al Al Al Al Al Al Al Al Al Al", "substrate_atoms": 90, "positions_from_the_learned_potential_A": [[-9.02, 13.96, 7.06], [-3.0, 6.92, 7.06], [-8.95, 10.44, 7.07], [-6.99, 10.44, 7.58], [-3.98, 8.69, 8.68], [-0.96, 6.96, 8.68], [-0.96, 10.44, 9.77], [-5.03, 10.44, 10.29], [-7.97, 12.13, 10.29], [-1.94, 8.74, 10.29], [-4.02, 8.74, 13.56], [-1.01, 6.92, 13.56], [-6.96, 10.44, 13.56], [-1.98, 5.22, 14.08], [-1.99, 8.69, 15.17], [-8.01, 12.18, 15.17], [-5.0, 10.44, 16.27], [-3.04, 10.44, 16.78], [-2.97, 6.92, 16.79], [-8.99, 13.96, 16.79], [-2.03, 8.74, 20.05], [-8.06, 12.13, 20.05], [-1.96, 5.22, 20.06], [-9.04, 10.44, 20.57], [0.0, 8.69, 21.67], [-3.01, 6.96, 21.67], [-3.02, 10.44, 22.77], [-1.06, 10.44, 23.28], [-0.98, 6.92, 23.29], [-3.99, 8.74, 23.29], [-6.01, 8.74, 7.06], [-9.02, 6.92, 7.06], [-5.93, 5.22, 7.07], [-3.97, 5.22, 7.58], [-0.96, 3.48, 8.68], [-6.99, 6.96, 8.68], [-6.99, 10.44, 9.77], [-2.02, 5.22, 10.29], [-4.95, 6.92, 10.29], [-7.97, 8.74, 10.29], [-1.01, 3.52, 13.56], [-7.04, 6.92, 13.56], [-3.95, 5.22, 13.56], [-8.01, 5.22, 14.08], [-8.01, 8.69, 15.17], [-5.0, 6.96, 15.17], [-1.99, 5.22, 16.27], [-0.03, 5.22, 16.78], [-8.99, 6.92, 16.79], [-5.98, 8.74, 16.79], [-8.06, 8.74, 20.05], [-5.05, 6.92, 20.05], [-7.99, 5.22, 20.06], [-6.02, 5.22, 20.57], [-6.03, 8.69, 21.67], [0.0, 1.74, 21.67], [-0.0, 5.22, 22.77], [-7.08, 10.44, 23.28], [-7.01, 6.92, 23.29], [-0.98, 3.52, 23.29], [-3.0, 3.52, 7.06], [-6.01, 12.13, 7.06], [-2.92, 10.44, 7.07], [-0.96, 10.44, 7.58], [-6.99, 13.91, 8.68], [-3.98, 12.18, 8.68], [-3.98, 5.22, 9.77], [-8.04, 5.22, 10.29], [-1.94, 1.7, 10.29], [-4.95, 3.52, 10.29], [-7.04, 13.96, 13.56], [-4.02, 12.13, 13.56], [-0.93, 10.44, 13.56], [-5.0, 10.44, 14.08], [-5.0, 3.48, 15.17], [-1.99, 1.74, 15.17], [-8.02, 5.22, 16.27], [-6.06, 5.22, 16.78], [-5.98, 12.13, 16.79], [-2.97, 3.52, 16.79], [-5.05, 3.52, 20.05], [-2.03, 1.7, 20.05], [-4.97, 10.44, 20.06], [-3.01, 10.44, 20.57], [-3.01, 3.48, 21.67], [-6.03, 12.18, 21.67], [-6.03, 5.22, 22.77], [-4.07, 5.22, 23.28], [-3.99, 12.13, 23.29], [-7.01, 13.96, 23.29], [-8.7, 11.03, 37.74], [-7.08, 11.43, 35.46], [-8.24, 12.64, 33.22], [-8.7, 11.03, 30.97], [-7.07, 11.42, 28.74], [-8.23, 12.63, 26.51], [-5.92, 10.23, 37.74], [-4.29, 10.63, 35.46], [-5.45, 11.83, 33.22], [-5.92, 10.23, 30.97], [-4.3, 10.62, 28.75], [-5.44, 11.82, 26.5], [-3.14, 9.43, 37.74], [-1.51, 9.83, 35.46], [-2.67, 11.03, 33.22], [-3.14, 9.43, 30.97], [-1.5, 9.83, 28.75], [-2.66, 11.04, 26.54], [-8.01, 8.22, 37.74], [-6.38, 8.62, 35.46], [-7.54, 9.83, 33.22], [-8.0, 8.22, 30.97], [-6.38, 8.61, 28.72], [-7.53, 9.82, 26.42], [-5.23, 7.42, 37.74], [-3.6, 7.82, 35.46], [-4.76, 9.02, 33.22], [-5.22, 7.42, 30.97], [-3.61, 7.83, 28.73], [-4.75, 9.02, 26.43], [-2.44, 6.62, 37.74], [-0.82, 7.02, 35.46], [-1.98, 8.22, 33.22], [-2.44, 6.62, 30.97], [-0.82, 7.01, 28.75], [-1.97, 8.22, 26.51], [-7.31, 5.41, 37.74], [-5.68, 5.81, 35.46], [-6.84, 7.02, 33.22], [-7.31, 5.41, 30.97], [-5.69, 5.83, 28.72], [-6.85, 7.01, 26.36], [-4.53, 4.61, 37.74], [-2.9, 5.01, 35.46], [-4.06, 6.21, 33.22], [-4.53, 4.61, 30.97], [-2.91, 5.02, 28.76], [-4.06, 6.22, 26.45], [-1.75, 3.8, 37.74], [-0.12, 4.21, 35.46], [-1.28, 5.41, 33.22], [-1.74, 3.81, 30.97], [-0.11, 4.2, 28.73], [-1.3, 5.41, 26.52], [-6.62, 13.04, 37.74], [-4.99, 3.0, 35.46], [-6.15, 4.21, 33.22], [-6.61, 13.04, 30.97], [-4.99, 3.0, 28.76], [-6.14, 4.19, 26.5], [-3.84, 12.24, 37.74], [-2.21, 2.2, 35.46], [-3.37, 3.4, 33.22], [-3.83, 12.24, 30.97], [-2.19, 2.2, 28.76], [-3.37, 3.4, 26.54], [-1.05, 0.99, 37.74], [-8.47, 6.61, 35.46], [-0.59, 2.6, 33.22], [-1.05, 1.0, 30.97], [-8.45, 6.62, 28.72], [-0.58, 2.6, 26.45], [-0.36, 8.62, 37.74], [-7.77, 14.24, 35.46], [-8.93, 15.45, 33.22], [-0.35, 8.62, 30.97], [-7.76, 14.25, 28.74], [-8.92, 15.44, 26.47]], "relaxed_positions_A": [[-9.02, 13.96, 7.06], [-3.0, 6.92, 7.06], [-8.95, 10.44, 7.07], [-6.99, 10.44, 7.58], [-3.98, 8.69, 8.68], [-0.96, 6.96, 8.68], [-0.96, 10.44, 9.77], [-5.03, 10.44, 10.29], [-7.97, 12.13, 10.29], [-1.94, 8.74, 10.29], [-4.02, 8.74, 13.56], [-1.01, 6.92, 13.56], [-6.96, 10.44, 13.56], [-1.98, 5.22, 14.08], [-1.99, 8.69, 15.17], [-8.01, 12.18, 15.17], [-5.0, 10.44, 16.27], [-3.04, 10.44, 16.78], [-2.97, 6.92, 16.79], [-8.99, 13.96, 16.79], [-2.03, 8.73, 20.01], [-8.06, 12.14, 20.01], [-1.96, 5.22, 20.02], [-9.04, 10.44, 20.53], [-0.0, 8.69, 21.62], [-3.01, 6.96, 21.62], [-3.01, 10.44, 22.72], [-1.04, 10.44, 23.23], [-0.98, 6.92, 23.23], [-4.0, 8.74, 23.24], [-6.01, 8.74, 7.06], [-9.02, 6.92, 7.06], [-5.93, 5.22, 7.07], [-3.97, 5.22, 7.58], [-0.96, 3.48, 8.68], [-6.99, 6.96, 8.68], [-6.99, 10.44, 9.77], [-2.02, 5.22, 10.29], [-4.95, 6.92, 10.29], [-7.97, 8.74, 10.29], [-1.01, 3.52, 13.56], [-7.04, 6.92, 13.56], [-3.95, 5.22, 13.56], [-8.01, 5.22, 14.08], [-8.01, 8.69, 15.17], [-5.0, 6.96, 15.17], [-1.99, 5.22, 16.27], [-0.03, 5.22, 16.78], [-8.99, 6.92, 16.79], [-5.98, 8.74, 16.79], [-8.06, 8.73, 20.01], [-5.04, 6.93, 20.01], [-7.99, 5.22, 20.03], [-6.02, 5.22, 20.53], [-6.03, 8.7, 21.62], [-0.01, 1.74, 21.61], [-0.0, 5.22, 22.72], [-7.08, 10.43, 23.24], [-7.01, 6.92, 23.24], [-0.98, 3.51, 23.23], [-3.0, 3.52, 7.06], [-6.01, 12.13, 7.06], [-2.92, 10.44, 7.07], [-0.96, 10.44, 7.58], [-6.99, 13.91, 8.68], [-3.98, 12.18, 8.68], [-3.98, 5.22, 9.77], [-8.04, 5.22, 10.29], [-1.94, 1.7, 10.29], [-4.95, 3.52, 10.29], [-7.04, 13.96, 13.56], [-4.02, 12.13, 13.56], [-0.93, 10.44, 13.56], [-5.0, 10.44, 14.08], [-5.0, 3.48, 15.17], [-1.99, 1.74, 15.17], [-8.02, 5.22, 16.27], [-6.06, 5.22, 16.78], [-5.98, 12.13, 16.79], [-2.97, 3.52, 16.79], [-5.05, 3.52, 20.02], [-2.03, 1.7, 20.01], [-4.98, 10.44, 20.02], [-3.02, 10.44, 20.53], [-3.01, 3.47, 21.61], [-6.03, 12.18, 21.62], [-6.02, 5.22, 22.73], [-4.06, 5.22, 23.24], [-4.0, 12.14, 23.23], [-7.01, 13.95, 23.24], [-8.7, 11.04, 37.81], [-7.07, 11.44, 35.54], [-8.23, 12.65, 33.29], [-8.69, 11.04, 31.05], [-7.08, 11.42, 28.81], [-8.23, 12.63, 26.52], [-5.92, 10.24, 37.81], [-4.29, 10.64, 35.54], [-5.45, 11.85, 33.29], [-5.91, 10.24, 31.05], [-4.29, 10.62, 28.81], [-5.45, 11.83, 26.52], [-3.14, 9.44, 37.81], [-1.51, 9.84, 35.54], [-2.67, 11.04, 33.29], [-3.13, 9.44, 31.05], [-1.5, 9.83, 28.81], [-2.66, 11.03, 26.55], [-8.0, 8.23, 37.81], [-6.37, 8.63, 35.54], [-7.54, 9.84, 33.29], [-8.0, 8.23, 31.05], [-6.38, 8.61, 28.79], [-7.54, 9.82, 26.49], [-5.22, 7.43, 37.81], [-3.59, 7.83, 35.54], [-4.75, 9.04, 33.29], [-5.22, 7.43, 31.05], [-3.6, 7.82, 28.8], [-4.76, 9.03, 26.49], [-2.44, 6.63, 37.81], [-0.81, 7.03, 35.54], [-1.97, 8.23, 33.29], [-2.43, 6.63, 31.05], [-0.81, 7.01, 28.81], [-1.97, 8.23, 26.53], [-7.31, 5.42, 37.81], [-5.68, 5.82, 35.54], [-6.84, 7.03, 33.29], [-7.3, 5.42, 31.05], [-5.68, 5.82, 28.8], [-6.84, 7.01, 26.46], [-4.53, 4.62, 37.81], [-2.9, 5.02, 35.54], [-4.06, 6.22, 33.29], [-4.52, 4.62, 31.05], [-2.91, 5.01, 28.81], [-4.06, 6.22, 26.5], [-1.74, 3.82, 37.81], [-0.12, 4.22, 35.54], [-1.28, 5.42, 33.29], [-1.74, 3.82, 31.05], [-0.12, 4.2, 28.8], [-1.29, 5.41, 26.53], [-6.61, 13.05, 37.81], [-4.98, 3.01, 35.54], [-6.14, 4.22, 33.29], [-6.61, 13.05, 31.05], [-4.99, 3.0, 28.82], [-6.14, 4.2, 26.52], [-3.83, 12.25, 37.81], [-2.2, 2.21, 35.54], [-3.36, 3.41, 33.29], [-3.83, 12.25, 31.05], [-2.2, 2.2, 28.82], [-3.36, 3.4, 26.53], [-1.05, 1.01, 37.81], [-8.46, 6.62, 35.54], [-0.58, 2.61, 33.29], [-1.04, 1.01, 31.05], [-8.45, 6.61, 28.8], [-0.58, 2.59, 26.5], [-0.35, 8.63, 37.81], [-7.77, 14.25, 35.54], [-8.93, 15.46, 33.29], [-0.35, 8.63, 31.05], [-7.77, 14.24, 28.81], [-8.92, 15.44, 26.51]], "largest_force_eV_per_A": 0.05}, "run_times": ["structure search with the learned potential PET-MAD and D3 (168 atoms): 175 s on 16 vCPUs (AMD EPYC).", "r²SCAN+rVV10 potentials and edges of a bulk crystal in our DFT code (10 atoms): 22 s on 16 vCPUs (AMD EPYC).", "HSE06 band edges of a bulk crystal in our DFT code (10 atoms): 52 s on 16 vCPUs (AMD EPYC).", "r²SCAN+rVV10 relaxation of a slab in our DFT code, 3 runs (78 to 168 atoms): 38 to 504 s each on 16 vCPUs (AMD EPYC).", "r²SCAN+rVV10 single point of a slab in our DFT code (168 atoms): 379 s on 60 vCPUs (Intel Xeon).", "r²SCAN+rVV10 single point of a slab in our DFT code, 2 runs (78 to 90 atoms): 25 to 107 s each on 16 vCPUs (AMD EPYC)."]}